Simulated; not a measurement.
{"formula": "Fr2GdF6", "space_group": "P-62m", "property": "plasma frequency and Fermi velocity", "method": {"name": "r²SCAN", "program": "The DFT code and BoltzTraP2 26.3.1", "known_error": "In our tests on 28 metals, its plasma frequencies missed the measured ones by 13% in the median and were mostly too high, most of all in the magnets Fe and FeSn, at 1.7 and 2.6 times the measured."}, "notes": ["BoltzTraP2 interpolated the bands from 273 irreducible k-points. The sums over the Fermi surface are at 300 K, without spin–orbit coupling. The plasma frequency is Drude's, unscreened. All electrons are taken to have one mean free path λ, which isn't calculated. Correlations that make electrons heavier are left out.", "These are the figures of the magnetic order that is given, and can change much with that order.", "The remaining notes are on the crystal's structure and ground state.", "Nearly all the compounds of Fr from which the hull is built are copies of like elements' compounds, so a missing competing phase is likelier than usual.", "Without a U, r²SCAN can turn an insulating oxide or halide with moments into a metal.", "r²SCAN can choose the wrong magnetic order in a metal."], "structure": {"cell": {"a": 7.333, "c": 3.798}, "sites": [["Fr", "2c", "1/3", "2/3", 0], ["Gd", "1b", 0, 0, 0.5], ["F", "3f", 0.205, 0, 0], ["F", "3g", 0.6891, 0, 0.5]], "relaxed_in": "r²SCAN", "starting_structure": "a guess, made by putting other elements into another crystal's structure, with its cell estimated from like compounds, by learned potentials and a fit to DFT's volumes"}, "values": {"plasma_frequency_eV": 0.61, "rms_fermi_velocity_1e5_m_per_s": 0.49, "resistivity_times_mean_free_path_1e-16_ohm_m2": 71.2, "lowest_plasma_frequency_eV": 0.29, "highest_plasma_frequency_eV": 0.97, "resistivity_times_mean_free_path_along_best_axis_1e-16_ohm_m2": 30.2, "resistivity_times_mean_free_path_along_worst_axis_1e-16_ohm_m2": 221, "spin_polarisation_of_current_percent": -100}, "ground_state": {"method": "r²SCAN", "program": "dft", "energy_above_hull_meV_per_atom": 62, "magnetic_order": "ferromagnetic"}, "notes_on_the_results": {"notes": ["The plasma frequency is 0.29 eV in the ab plane and 0.97 along c, with a root mean square of 0.61.", "The resistivity times λ is 221 × 10⁻¹⁶ Ω m² in the ab plane and 30.2 along c, with a harmonic mean of 71.2.", "The mean plasma frequency is 0.02 eV for the majority spin and 0.61 eV for the minority spin, which add in squares. In these sums the two spins have 0.00 and 1.15 states per eV and atom. With one relaxation time, the current's spin polarisation is 100%, in favour of the minority spin."]}, "run_times": {"this_property": ["r²SCAN single point with band energies, 5 runs (9 atoms, 768 k-points, spin-polarised): from 37 s (bands at 56 k-points) to 2.8 min (bands at 320 k-points) on 16 vCPUs, summing to 7.8 min.", "BoltzTraP2, band interpolation and Boltzmann transport, 3 runs (9 atoms, 12 bands): from 4 s (56 irreducible k-points) to 7 s (273 irreducible k-points) on 4 vCPUs (AMD EPYC), summing to 16 s.", "Together these used 2.1 vCPU-hours."]}}